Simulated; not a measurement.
{"formula": "YTh3O8", "space_group": "C2/m", "property": "magnetic ground state among collinear orders", "method": {"name": "r²SCAN", "program": "dft", "known_error": "On insulators without a U in our tests, it told rightly whether a magnet has a net moment or is an antiferromagnet in 124 of 135, missed measured ordered moments by 0.4 μB on average, and gave an order to 9 of 22 that really have none. Its competing phases and elements may have used any of our builds. Put on one zero, their energies agreed within 0.13 meV per atom in nine of ten, but about one magnetic run in fifty ended in another state."}, "notes": ["The moments are spins alone, and a site's is that within a sphere whose radius is about 0.4 of its atom's shortest bond.", "A label such as O1 counts that element's sites, in the structure's order.", "The values with spin–orbit coupling rest on a further run, with no atom moved and the spins started along c. All the others leave it out.", "Where the moments lie on non-metals, the gap in r²SCAN can be far narrower than a hybrid functional's."], "caution": "Some of these results are doubtful; see the notes after them.", "structure": {"cell": {"a": 6.756, "b": 3.993, "c": 13.01, "beta": 101.85}, "sites": [["Y", "2a", 0, 0, 0], ["Th", "2d", 0, 0.5, 0.5], ["Th", "4i", 0.2702, 0, 0.7549], ["O", "4i", 0.0394, 0, 0.1818], ["O", "4i", 0.1917, 0, 0.564], ["O", "4i", 0.3344, 0, 0.9466], ["O", "4i", 0.4219, 0, 0.3093]], "relaxed_in": "r²SCAN", "starting_structure": "a guess, made by putting other elements into another crystal's structure, and relaxing or resizing it with learned potentials"}, "values": {"magnetic_order": "ferromagnetic", "kind_of_order_is_decided_in_this_method": false, "net_moment_μB_per_formula_unit": 1.0, "magnetisation_T": 0.068, "site_moments_μB": {"O1": 0.05, "O3": 0.44}, "with_spin_orbit": {"sizes_of_spin_moments_μB": {"O": {"from": 0.01, "to": 0.44}}, "net_spin_moment_μB_per_formula_unit": 0.99}, "without_it_on_the_same_k_points": {"sizes_of_spin_moments_μB": {"O": {"from": 0.0, "to": 0.44}}, "net_spin_moment_μB_per_formula_unit": 1.0}, "list_of_orders_from_another_structure_or_filling": [{"order": "spins opposed in 2/3 of the O3–O3 pairs at 2.70 Å and 2/3 at 11.52 Å", "energy_meV_per_magnetic_atom": -0.6}, {"order": "spins opposed in 2/3 of the O3–O3 pairs at 2.70 Å and 1/3 at 11.52 Å", "energy_meV_per_magnetic_atom": -0.6}, {"order": "spins opposed in half of the O3–O3 pairs at 2.70 Å and 1/3 at 11.52 Å", "energy_meV_per_magnetic_atom": -0.6}, {"order": "parallel spins", "energy_meV_per_magnetic_atom": 0}]}, "ground_state": {"method": "r²SCAN", "program": "dft", "energy_above_hull_meV_per_atom": 74}, "notes_on_the_results": {"notes": ["By their coarse meshes of k-points, the list's energies can be several meV off.", "The runs in the list of orders had another structure, spin state or filling of the orbitals than the ground state, so their energies don't measure the coupling of its spins.", "The crystal's relaxation began in space group R-3m with 12 atoms in the primitive cell, and didn't keep that symmetry.", "The magnetic order is undecided, since an order that lay near or below parallel spins in rougher runs has no final run on this structure. The values are for the lowest that has one.", "This is the lowest state found from ten collinear starts. The list's distances and energies, per magnetic atom, are from rougher runs with fewer k-points, on the structure to which parallel spins first relaxed. With the two compared states relaxed and with the full k-points, the best other state lies 1.4 meV per magnetic atom higher. The list leaves out further states, from +0.5 up. In the list, the state at 0 is a metal. The atoms that count as magnetic here are 1/4 of the O.", "Parallel spins gain 123 meV per magnetic atom by a distortion that changes the crystal's symmetry, to which an opposed order led.", "Another order, which lay 0.6 meV per magnetic atom below parallel spins in the rougher runs, has no final run on this state's structure. So their lead may be smaller."]}}